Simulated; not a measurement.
{"material": "P2₁/m MoTe₂(001) on C2/m HgCdO₂(100)", "family": "metals on semiconductors and insulators", "design": {"substrate": "HgCdO2", "film": "MoTe2 P2_1/m", "fit": 1}, "method": "One abrupt interface between two stoichiometric slabs in vacuum, at 0 K, with the film strained to the substrate. Indices are on the axes of each space group's standard setting. Each crystal was relaxed beforehand in r²SCAN+rVV10 in VASP. The learned potential PET-MAD ranked its faces and endings, and with D3 chose the arrangement, and but for magnetic metals and some other magnets set the film's thinning and inner displacements and each slab's far face, which DFT holds as they are. r²SCAN+rVV10 in our DFT code (PAW, 480 eV, dipole correction) relaxed up to 6 Å on each side of the interface, and the same atoms of each slab alone, for up to three pairs of endings. The values are those of the pair with the highest work of separation less the cost of its two cuts, which is the potential's less what the bare slabs gain in DFT. Band edges are those of the unstrained bulk crystals in HSE06, plus any spin–orbit shift from r²SCAN in VASP, lined up by the atoms' potentials in each slab's middle, and followed to the interface along any field there.", "check_against_measurements": {"summary": "The barriers were compared with published measurements on 249 pairs, whatever face was measured and with a pair's two barriers related by its measured gap, and were 0.45 eV off for electrons and 0.53 for holes (root mean square), with the largest misses on wide gaps. Their differences between two substrates under one metal beat predicting none, though for electrons only narrowly without the gaps of over 5 eV, but those between two metals on one substrate didn't: they were 0.44 eV off against 0.38, though 70% of those measured at 0.2 eV or more had the right sign. The works were compared with those of 62 pairs, mostly from liquid drops on ceramics or glass and then raised by 28% (the median by which the solid metals' calculated surface energies exceed their liquids' measured surface tensions), and were 0.76 J/m² too high on average, most of all on nitrides, SiC and diamond, and their differences were worse than predicting none (1.04 against 0.54 J/m²). The dipole is unchecked. Where two metals' barriers were calculated to differ by 0.65 eV or more, the measured difference was typically a third of that, so a ranking of metals is the calculation's, and may not hold in real contacts. The 25 electron barriers that were calculated at 0.6 eV or less, with 1.5 eV or more for holes, were 0.5 eV too low on average. About a fifth of the library was added after this comparison: most of its magnets, ordered alloys and semimetals, every crystal of over 24 atoms, and those with Pr, Nd or a noble gas. Eleven electron barriers with those metals, seven of them Cr's, were then 0.77 eV off, or 0.43 without Cr on BN, which was 2.2 eV too low. Three more were stopped unfinished.", "properties": {"electron barrier": {"bar": "missed, with an error in a change of substrate of 0.63 eV, against a bar of 0.40 and 1.31 for predicting no change", "least_change_taken_as_resolved": "0.65 eV"}, "hole barrier": {"bar": "missed, with an error in a change of substrate of 0.80 eV, against a bar of 0.40 and 1.71 for predicting no change", "least_change_taken_as_resolved": "0.8 eV"}}, "failed": {"a barrier's change between two metals on one substrate": "an error of 0.44 eV, against a bar of 0.40 and 0.38 for predicting no change", "work of separation": "an error in a change of 1.04 J/m², against a bar of 0.45 and 0.54 for predicting no change"}}, "known_limit": "Against measurements of liquid metals on crystals with a gap, this method's works of separation did worse than predicting no change. They are those of ideal, clean faces, and can be many times the measured ones, above all on diamond, SiC and nitrides. Our DFT code often warns that a k-mesh, which is shifted off Γ, lacks the crystal's symmetry. For 107 bulk crystals with that warning, the HSE06 gaps were within 0.1 eV of VASP's. Its effect on the slabs is untested.", "warnings": ["Nothing tests how far the two crystals would react in time, or whether this interface could be grown. Other faces, endings or oxygen contents can give very different values."], "caution": "Some of these results are doubtful; see the notes after them.", "substrate": {"formula": "HgCdO2", "space_group": "C2/m", "lattice_lengths_A": [6.019, 3.463, 6.466], "face": "(100)", "cells_in_the_ending": 1, "outer_planes_before_relaxing": "O, HgCd at 0.7 Å, O at 1.4 Å, O at 2.9 Å", "on_the_relaxed_bare_face": "each element's outermost atom lies at a depth of 0.0 Å for O, 0.5 Å for Hg and 0.6 Å for Cd", "hse06_gap_eV": 1.85, "r2scan_rvv10_gap_without_spin_orbit_coupling_eV": 0.79, "spin_orbit_coupling_included": true, "bare_ionisation_energy_eV": 6.46, "bare_electron_affinity_eV": 4.61}, "film": {"formula": "MoTe2", "space_group": "P2_1/m", "lattice_lengths_A": [6.331, 3.497, 14.167], "face": "(001)", "cells_in_the_ending": 1, "outer_planes_before_relaxing": "Te, Te at 0.6 Å, Mo₂ at 2.1 Å", "on_the_relaxed_bare_face": "each element's outermost atom lies at a depth of 0.0 Å for Te and 1.9 Å for Mo", "note": "The lattice lengths are the unstrained crystal's, and the bare levels the strained film's.", "bare_work_function_eV": 4.69}, "fit": "1 cell of MoTe₂(001) on 1 of HgCdO₂(100), with [010] along [010], in 22.4 Å² and 44 atoms; the film is strained by +2.1% and −1.0% in the plane and −0.3% along its normal", "values": {"electron_barrier_eV": 0.28, "hole_barrier_eV": 1.58, "work_of_separation_J_per_m2": 0.5, "shortest_distance_across_A": 3.08, "interface_dipole_eV": -0.19}, "standard_errors": {"electron_barrier_eV": 0.2, "hole_barrier_eV": 0.2, "interface_dipole_eV": 0.2}, "definitions": {"electron_barrier_eV": "The substrate's conduction edge less the Fermi level.", "hole_barrier_eV": "The Fermi level less the substrate's valence edge.", "work_of_separation_J_per_m2": "The energy to part the interface into two relaxed slabs, with the film still strained.", "shortest_distance_across_A": "The shortest distance between an atom of the substrate and one of the film.", "interface_dipole_eV": "How far joining raises the film's levels against the substrate's, from where a common vacuum level puts them.", "standard_errors": "Rough allowances for tied endings, a field in a slab, charge in r²SCAN's bands or a semimetal's gap on the k-mesh. They aren't statistical, and leave out the method's own error."}, "search": ["the learned potential PET-MAD, with D3's dispersion, relaxed 32 placings of 2 pairs of endings, and has a work of separation of 0.50 J/m² for this one", "HgCdO₂ ends, before relaxing and in one cell of its face, in O, HgCd at 0.7 Å, O at 1.4 Å, O at 2.9 Å", "MoTe₂ ends, before relaxing and in one cell of its face, in Te, Te at 0.6 Å, Mo₂ at 2.1 Å"], "other_endings": ["in the same DFT with MoTe₂ ending in another arrangement of the same planes, which ranks 0.00 J/m² behind: electron barrier 0.29 eV, hole barrier 1.56 eV, dipole −0.17 eV and work of separation 0.50 J/m², with a bare work function of 4.72 eV for MoTe₂ and Te–O nearest across (its joined cell's furthest atom, of Cd, moved 0.27 Å; less sure, for charge in r²SCAN's own bands)", "another pair of endings ties with the first, in this ranking or in the potential's alone, so its values could have come first"], "bonding": "shortest distance across 3.08 Å (Te–O, the film's atom first); contacts within 1.17 times their covalent radii and 0.7 Å of both atoms' shortest: none", "structure": {"cell_A": [[3.463, 0.0, 0.0], [0.0, 6.466, 0.0], [0.0, 0.0, 48.0]], "symbols": "O Hg Cd O O Hg Cd O O Hg Cd O O Hg Cd O O Hg Cd O O Hg Cd O O Hg Cd O O Hg Cd O Te Te Mo Mo Te Te Te Te Mo Mo Te Te", "substrate_atoms": 32, "positions_from_the_learned_potential_A": [[1.73, 3.6, 6.66], [1.73, 5.49, 7.18], [3.46, 2.37, 7.29], [1.73, 0.92, 7.73], [0.0, 2.71, 9.53], [0.0, 4.57, 10.14], [1.73, 1.33, 10.07], [3.46, 6.44, 10.74], [1.73, 1.89, 12.31], [1.73, 3.76, 12.99], [0.0, 0.53, 12.99], [1.73, 5.63, 13.68], [0.0, 1.14, 15.22], [0.0, 3.01, 15.91], [1.73, 6.24, 15.91], [0.0, 4.88, 16.59], [1.73, 0.39, 18.13], [1.73, 2.26, 18.82], [0.0, 5.49, 18.82], [1.73, 4.12, 19.51], [0.0, 6.1, 21.05], [0.0, 1.5, 21.73], [1.73, 4.74, 21.73], [0.0, 3.37, 22.42], [1.73, 5.29, 23.99], [1.73, 0.69, 24.6], [3.46, 3.93, 24.65], [1.73, 2.55, 25.22], [3.46, 4.39, 26.97], [0.0, 6.27, 27.57], [1.75, 2.95, 27.44], [0.02, 1.7, 28.15], [0.6, 1.09, 41.34], [2.33, 4.34, 40.77], [2.33, 0.4, 39.4], [0.59, 2.73, 39.21], [0.59, 5.25, 37.88], [2.32, 2.04, 37.27], [2.31, 4.69, 34.5], [0.58, 1.41, 33.87], [0.58, 5.37, 32.55], [2.31, 3.03, 32.36], [2.3, 0.49, 31.0], [0.58, 3.72, 30.43]], "relaxed_positions_A": [[1.73, 3.6, 6.66], [1.73, 5.49, 7.18], [3.46, 2.37, 7.29], [1.73, 0.92, 7.73], [0.0, 2.71, 9.53], [0.0, 4.57, 10.14], [1.73, 1.33, 10.07], [3.46, 6.44, 10.74], [1.73, 1.89, 12.31], [1.73, 3.76, 12.99], [0.0, 0.53, 12.99], [1.73, 5.63, 13.68], [0.0, 1.14, 15.22], [0.0, 3.01, 15.91], [1.73, 6.24, 15.91], [0.0, 4.88, 16.59], [1.73, 0.39, 18.13], [1.73, 2.26, 18.82], [0.0, 5.49, 18.82], [1.73, 4.12, 19.51], [0.0, 6.1, 21.05], [0.0, 1.5, 21.73], [1.73, 4.74, 21.73], [0.0, 3.37, 22.42], [1.74, 5.3, 23.97], [1.74, 0.7, 24.59], [3.48, 3.95, 24.64], [1.75, 2.57, 25.21], [3.48, 4.43, 26.94], [0.03, 6.33, 27.54], [1.78, 3.0, 27.43], [0.06, 1.75, 28.11], [0.56, 1.03, 41.57], [2.29, 4.28, 40.99], [2.29, 0.33, 39.62], [0.55, 2.67, 39.43], [0.56, 5.19, 38.11], [2.28, 1.98, 37.49], [2.27, 4.69, 34.52], [0.54, 1.41, 33.91], [0.54, 5.37, 32.57], [2.27, 3.02, 32.37], [2.26, 0.5, 31.01], [0.54, 3.71, 30.44]], "largest_force_eV_per_A": 0.029}, "notes_on_the_results": {"warnings": ["The Fermi level has reached r²SCAN's own conduction band, whose carriers hold it back, so the barriers are less sure. The edges are read just behind the relaxed atoms.", "MoTe₂ has few states at its Fermi level, which its faces, strain or doping can therefore move, and it's calculated without spin–orbit coupling."]}, "run_times": ["structure search with the learned potential PET-MAD and D3 (44 atoms): 100 s on 16 vCPUs (Intel Xeon).", "r²SCAN+rVV10 potentials and edges of a bulk crystal in our DFT code (4 atoms): 4 s on 16 vCPUs (AMD EPYC).", "HSE06 band edges of a bulk crystal in our DFT code (4 atoms): 6 s on 16 vCPUs (AMD EPYC).", "r²SCAN+rVV10 relaxation of a slab in our DFT code, 5 runs (12 to 44 atoms): 32 to 147 s each on 16 vCPUs (AMD EPYC, Intel Xeon).", "r²SCAN+rVV10 single point of a slab in our DFT code, 5 runs (12 to 44 atoms): 35 to 320 s each on 16 vCPUs (AMD EPYC)."]}